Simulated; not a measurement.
{"formula": "Nd4Zr3O12", "space_group": "P-1", "property": "effective masses", "method": {"name": "r²SCAN without spin–orbit coupling or phonons, as the bare bands' conductivity masses, averaged over each edge's carriers at 300 K", "program": "Our DFT code and BoltzTraP2 26.3.1"}, "notes": ["A carrier's mass is the harmonic mean over directions.", "The distance to the next band is the least at one k-point, among the states within 0.1 eV of the edge.", "Real 4f levels, which are left out, can lie within the gap, and then take the place of a band edge.", "Coordinates of k are in the reciprocal axes of the conventional cell.", "The remaining notes are on the crystal's structure and ground state.", "Nd is calculated as trivalent, with its 4f electrons held in the core, so their moment and levels are left out. Its PAW file is pslibrary's, regenerated with an added f projector that was set by agreement with VASP.", "The gap in r²SCAN is usually too narrow, but the 4f levels that are left out, above all Pr's and Tb's, can really lie inside a wide gap, and make the real one narrower still."], "caution": "Some of these results are doubtful; see the notes after them.", "values": {"electron_mass_mₑ": 1.8, "electron_masses_by_direction_mₑ": {"at 5° from b": 1.2, "at 5° from the normal to the ab plane": 1.4, "at 8° from the normal to the bc plane": 7.8}, "electron_density_of_states_mass_mₑ": 2.5, "effective_density_of_conduction_states_at_300_K_per_cm3": 9.7e+19, "conduction_bottom_at": "zone-boundary point k = (0.5, 0, 0)", "distance_to_the_next_conduction_band_eV": 0.39, "hole_mass_mₑ": 5.8, "hole_masses_by_direction_mₑ": {"at 11° from [110]": 3.5, "at 17° from [1−1−1]": 6.5, "at 6° from [1−11]": 14}, "hole_density_of_states_mass_mₑ": 11, "effective_density_of_valence_states_at_300_K_per_cm3": 8.8e+20, "valence_top_at": "near k = (0.52, −0.42, 0.17)", "distance_to_the_next_valence_band_eV": 0.01}, "structure": {"cell": {"a": 6.458, "b": 6.553, "c": 6.779, "alpha": 99.9, "beta": 97.55, "gamma": 100.28}, "sites": [["Nd", "2i", 0.297, 0.1343, 0.6078], ["Nd", "2i", 0.3806, 0.6991, 0.8682], ["Zr", "1a", 0, 0, 0], ["Zr", "2i", 0.1546, 0.5984, 0.3363], ["O", "2i", 0.0032, 0.6845, 0.8666], ["O", "2i", 0.0791, 0.8974, 0.2901], ["O", "2i", 0.1637, 0.4339, 0.5749], ["O", "2i", 0.3087, 0.0605, 0.9402], ["O", "2i", 0.4014, 0.8054, 0.5586], ["O", "2i", 0.4116, 0.584, 0.1853]], "relaxed_in": "r²SCAN", "starting_structure": "a guess, made by putting other elements into another crystal's structure, and relaxing or resizing it with learned potentials"}, "ground_state": {"method": "r²SCAN", "program": "our DFT code", "energy_above_hull_meV_per_atom": 13, "magnetic_order_without_4f_moments": "none"}, "notes_on_the_results": {"notes": ["The remaining notes are on the crystal's structure and ground state.", "Learned potentials relaxed some other structures of this formula and put them higher, and DFT didn't calculate them, so one may still be lower."], "on_the_method": {"known_error": "We have no test on bands as narrow as its holes', whose masses depend strongly on the functional, and whose real carriers often hop as small polarons."}}, "run_times": {"this_property": ["Our DFT code, r²SCAN single point with band energies, 5 runs (19 atoms, 48 k-points): from 13 s to 39 s (both of those: bands at 320 k-points) on 16 vCPUs, summing to 2.0 min.", "Our DFT code, r²SCAN single point with band energies (19 atoms, 48 k-points, bands at 1 k-point): 16 s on 4 vCPUs (Intel Xeon).", "BoltzTraP2, band interpolation and Boltzmann transport (19 atoms, 9 bands, 637 irreducible k-points): 9 s on 4 vCPUs (Intel Xeon).", "Together these used 34 vCPU-minutes."]}}